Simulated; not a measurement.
{"series": "Wet etching by HO₂⁻, as an oxidant, with 1 further water molecule: Si–SiH₃, with H or OH on the centre", "what_changes": "the number of OH groups on the centre", "about": "These values are gathered from the members' own records, and the series may have further members that aren't given here. A pair of members is compared in the methods that have both. The methods disagree on it if two put it in opposite orders, each by more than any stated margin, and it's otherwise too close to tell if one is within that margin. Signs are counted likewise. A percentage is null where the mean size is within the margin. Agreement between methods doesn't show that they're right.", "quantities": [{"quantity": "the free-energy barrier at 25 °C, in kJ/mol, as the largest rise from the separate reactants, their complex or an intermediate", "methods_and_checks": ["Each cluster is a free molecule, whose name gives the bond that breaks after a dash, or as atoms 1 and 2 of its SMILES, and one step's rate isn't a film's etch rate. The functionals' values are def2-TZVPD single points by PySCF 2.15.1, in SMD water unless another continuum is named, on B3LYP-D4's structures, which a learned potential proposed, and with B3LYP-D4's vibrations. Any CCSD(T) is Psi4 1.11's DLPNO, with MP2's correction to the basis limit and ωB97M-V's solvation. The separate reactants are the cluster alone, and the etchant with its waters, each at 1 mol/L but for water, which is pure. Every method's barrier is along the path whose top is the lowest found by ωB97M-V, though it may start from a minimum beside that path, and every method's highest free energy is on that same path, which needn't be the lowest by the other methods. These calculations missed their check against measurements. ωB97M-V's barriers are 13 kJ/mol (17%) off on average for molecules in water, and order 49 of 53 clearly different pairs rightly, but its differences are about as far off as the measured ones are large. Against films' etch rates it's 27 kJ/mol (30%) off for Si, Ge and their compounds, and 44 (54%) too low for metals' oxides. It orders only 24 of 35 clear pairs of films rightly, and wrongly makes nitride faster than silica in dilute HF, and Ge slower than Si in H₂O₂.", "The continuum alone hydrates a small ion too weakly, so with few waters the separate reactants lie too high, by tens of kJ/mol where there are none, and the levels above them are too low. The barrier can still be much higher, with so little water to carry a proton or hydrate the group that leaves.", "In our oxidations by peroxides, ωB97M-V is on average 14 kJ/mol (about 12% of the barrier) above CCSD(T) at 100 highest saddles whose O–O is over 1.7 Å, by up to 49, but on average level with it at 292 shorter ones. So a barrier with a long O–O is probably too high, and its choice between two mechanisms with unlike O–O lengths is unreliable.", "The products' complex is the lowest oxidised form that was found, which may lie further steps beyond the last saddle."], "members": [{"member": "SiH₃–SiH₃", "note": "Oxidation in several steps.", "ωB97M-V": 37.7, "PBE0-D3(BJ)": 29.8, "r²SCAN-D4": 24.8, "LC-ωPBE-D3(BJ)": 60.9, "CCSD(T)": 30.8, "ωB97M-V in C-PCM": 27.7}, {"member": "Si(OH)₃–SiH₃", "note": "Oxidation in several steps.", "ωB97M-V": 28.7, "PBE0-D3(BJ)": 24.6, "r²SCAN-D4": 23.4, "LC-ωPBE-D3(BJ)": 51.2, "CCSD(T)": 22.5, "ωB97M-V in C-PCM": 25.8}], "agreement": {"margin": 4.0, "all methods": {"on_each_member's_sign": {"agree": 2, "disagree": 0}, "on_each_pair's_order": {"agree": 0, "disagree": 0, "too_close_to_tell": 1}}, "PBE0-D3(BJ) against ωB97M-V": {"on_each_member's_sign": {"agree": 2, "disagree": 0}, "on_each_pair's_order": {"agree": 1, "disagree": 0}, "mean_difference": -6.0, "mean_absolute_difference_as_percent_of_the_mean_size": 18.1, "mean_absolute_difference_in_changes_between_members_as_percent_of_their_mean_size": 42.2}, "r²SCAN-D4 against ωB97M-V": {"on_each_member's_sign": {"agree": 2, "disagree": 0}, "on_each_pair's_order": {"agree": 0, "disagree": 0, "too_close_to_tell": 1}, "mean_difference": -9.1, "mean_absolute_difference_as_percent_of_the_mean_size": 27.4, "mean_absolute_difference_in_changes_between_members_as_percent_of_their_mean_size": 84.4}, "LC-ωPBE-D3(BJ) against ωB97M-V": {"on_each_member's_sign": {"agree": 2, "disagree": 0}, "on_each_pair's_order": {"agree": 1, "disagree": 0}, "mean_difference": 22.9, "mean_absolute_difference_as_percent_of_the_mean_size": 68.8, "mean_absolute_difference_in_changes_between_members_as_percent_of_their_mean_size": 7.8}, "CCSD(T) against ωB97M-V": {"on_each_member's_sign": {"agree": 2, "disagree": 0}, "on_each_pair's_order": {"agree": 1, "disagree": 0}, "mean_difference": -6.55, "mean_absolute_difference_as_percent_of_the_mean_size": 19.7, "mean_absolute_difference_in_changes_between_members_as_percent_of_their_mean_size": 7.8}, "ωB97M-V in C-PCM against ωB97M-V": {"on_each_member's_sign": {"agree": 2, "disagree": 0}, "on_each_pair's_order": {"agree": 0, "disagree": 0, "too_close_to_tell": 1}, "mean_difference": -6.45, "mean_absolute_difference_as_percent_of_the_mean_size": 19.4, "mean_absolute_difference_in_changes_between_members_as_percent_of_their_mean_size": 78.9}}}, {"quantity": "the path's highest free energy above the separate reactants at 25 °C, in kJ/mol", "methods_and_checks": ["Each cluster is a free molecule, whose name gives the bond that breaks after a dash, or as atoms 1 and 2 of its SMILES, and one step's rate isn't a film's etch rate. The functionals' values are def2-TZVPD single points by PySCF 2.15.1, in SMD water unless another continuum is named, on B3LYP-D4's structures, which a learned potential proposed, and with B3LYP-D4's vibrations. Any CCSD(T) is Psi4 1.11's DLPNO, with MP2's correction to the basis limit and ωB97M-V's solvation. The separate reactants are the cluster alone, and the etchant with its waters, each at 1 mol/L but for water, which is pure. Every method's barrier is along the path whose top is the lowest found by ωB97M-V, though it may start from a minimum beside that path, and every method's highest free energy is on that same path, which needn't be the lowest by the other methods. These calculations missed their check against measurements. ωB97M-V's barriers are 13 kJ/mol (17%) off on average for molecules in water, and order 49 of 53 clearly different pairs rightly, but its differences are about as far off as the measured ones are large. Against films' etch rates it's 27 kJ/mol (30%) off for Si, Ge and their compounds, and 44 (54%) too low for metals' oxides. It orders only 24 of 35 clear pairs of films rightly, and wrongly makes nitride faster than silica in dilute HF, and Ge slower than Si in H₂O₂.", "The continuum alone hydrates a small ion too weakly, so with few waters the separate reactants lie too high, by tens of kJ/mol where there are none, and the levels above them are too low. The barrier can still be much higher, with so little water to carry a proton or hydrate the group that leaves.", "In our oxidations by peroxides, ωB97M-V is on average 14 kJ/mol (about 12% of the barrier) above CCSD(T) at 100 highest saddles whose O–O is over 1.7 Å, by up to 49, but on average level with it at 292 shorter ones. So a barrier with a long O–O is probably too high, and its choice between two mechanisms with unlike O–O lengths is unreliable.", "The products' complex is the lowest oxidised form that was found, which may lie further steps beyond the last saddle."], "members": [{"member": "SiH₃–SiH₃", "ωB97M-V": 37.7, "PBE0-D3(BJ)": 29.8, "r²SCAN-D4": 24.8, "LC-ωPBE-D3(BJ)": 60.9, "CCSD(T)": 30.8, "ωB97M-V in C-PCM": 20.6}, {"member": "Si(OH)₃–SiH₃", "ωB97M-V": 15.1, "PBE0-D3(BJ)": 8.6, "r²SCAN-D4": 1.9, "LC-ωPBE-D3(BJ)": 42.0, "CCSD(T)": 8.2, "ωB97M-V in C-PCM": -1.7}], "agreement": {"margin": 4.0, "all methods": {"on_each_member's_sign": {"agree": 1, "disagree": 0, "too_close_to_tell": 1}, "on_each_pair's_order": {"agree": 1, "disagree": 0}}, "PBE0-D3(BJ) against ωB97M-V": {"on_each_member's_sign": {"agree": 2, "disagree": 0}, "on_each_pair's_order": {"agree": 1, "disagree": 0}, "mean_difference": -7.2, "mean_absolute_difference_as_percent_of_the_mean_size": 27.3, "mean_absolute_difference_in_changes_between_members_as_percent_of_their_mean_size": 6.2}, "r²SCAN-D4 against ωB97M-V": {"on_each_member's_sign": {"agree": 1, "disagree": 0, "too_close_to_tell": 1}, "on_each_pair's_order": {"agree": 1, "disagree": 0}, "mean_difference": -13.1, "mean_absolute_difference_as_percent_of_the_mean_size": 49.4, "mean_absolute_difference_in_changes_between_members_as_percent_of_their_mean_size": 1.3}, "LC-ωPBE-D3(BJ) against ωB97M-V": {"on_each_member's_sign": {"agree": 2, "disagree": 0}, "on_each_pair's_order": {"agree": 1, "disagree": 0}, "mean_difference": 25.0, "mean_absolute_difference_as_percent_of_the_mean_size": 94.9, "mean_absolute_difference_in_changes_between_members_as_percent_of_their_mean_size": 16.4}, "CCSD(T) against ωB97M-V": {"on_each_member's_sign": {"agree": 2, "disagree": 0}, "on_each_pair's_order": {"agree": 1, "disagree": 0}, "mean_difference": -6.9, "mean_absolute_difference_as_percent_of_the_mean_size": 26.1, "mean_absolute_difference_in_changes_between_members_as_percent_of_their_mean_size": 0.0}, "ωB97M-V in C-PCM against ωB97M-V": {"on_each_member's_sign": {"agree": 1, "disagree": 0, "too_close_to_tell": 1}, "on_each_pair's_order": {"agree": 1, "disagree": 0}, "mean_difference": -17.0, "mean_absolute_difference_as_percent_of_the_mean_size": 64.2, "mean_absolute_difference_in_changes_between_members_as_percent_of_their_mean_size": 1.3}}}]}